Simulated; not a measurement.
{"property": "binding of a point defect to a dislocation", "host": "Ta", "host_structure": "bcc", "dislocation": "1/2⟨111⟩ 71° mixed dislocation", "burgers_vector": "1/2⟨111⟩, 2.84 Å long", "line": "⟨111⟩", "glide_plane": "{110}", "defect": "interstitial H", "series": ["Interstitials at the 1/2⟨111⟩ 71° mixed dislocation in Ta, by defect", "Interstitial H at the dislocations of Ta, by dislocation", "Interstitial H at the 1/2⟨111⟩ 71° mixed dislocation in bcc elements, by host"], "definition": "The defect's energy in the perfect crystal less that at its best place found at the core, each over the same cell without it, so that a positive value means attraction. The defect is defined by the atoms added and removed, and may take any shape.", "cell": "A periodic cell of 414 atoms, 8.5 Å long along the line, has two straight dislocations of opposite sign. Each lies 19 Å from the nearest other, and the cell was strained to cancel its mean normal stresses across the line, which leaves shear stresses of up to 0.2 GPa. One dislocation takes the defect.", "method": "Plane-wave PAW DFT in our DFT code, at 0 K, with no vibrations or spin–orbit coupling. Every run has a cutoff of 330 eV (the middle of its fade, and below the program's default for many elements), with our DFT code's larger frozen core for Ta, and Gaussian smearing of 0.25 eV. PBEsol relaxed the structures, at its own lattice. The values in r²SCAN and RPBE are single points on those, scaled to each one's own volume. Each supercell's energy follows our DFT code's search for lower electronic states, magnetic ones included. The reference is a perfect supercell of 216 atoms with the same length along the line. Forces are under 0.02 eV/Å, with the atoms over 11 Å across the line from the defect held, on a 1×1×2 k-mesh that is shifted by a quarter step. Half-shifted meshes of 2×2×7 and 3×3×7 in the two cells, run from the same moments with no new search, change PBEsol's binding by -0.01 eV, which is added to each method's value. They also decide between places within 0.08 eV.", "search": "At the core the learned potential PET-MAD made 88 relaxations, from unlike hollows and other places and from random leaps. DFT relaxed 4 structures: the lowest of those. The perfect crystal was searched likewise, with 1 in DFT.", "known_errors": "This kind of calculation narrowly missed its check against measurements. r²SCAN gave 9 of 13 bindings within a factor of 1.5 (median error 18%), while H in Al, N in Fe, O in Ta and Ag in Al were 36 to 70% too weak. Differences between like cases had 13 of 16 signs right, but a median error of 53%, where 50% was allowed. That covers only the hosts Al, Fe, Ni, Cu, Ag, Ta and W. In a test with embedded-atom potentials, this cell bound a vacancy 14% more strongly in W and 15% more strongly in Fe than a cell over twice as wide. In 5 DFT repeats, a line at least half as long again changed the binding by 0.015 eV (3%) on average. In 11 random cases, a search twice as wide and from another seed changed none by over 0.03 eV (3%). On nine bindings in Al, Cu, Mo and W, eight of them in smaller cells, r²SCAN in VASP differed by 0.012 eV (2%) on average, and by at most 0.035 eV (9%). On 27 in Al, Nb and Ta it differed by 0.029 eV (4%) on average, and most for Fe, whose moments differed too: by 0.12 eV (14%) in Ta, and by 0.23 eV in Nb, where our DFT code found no binding. In 58 tests of r²SCAN, PBEsol and RPBE on small cells, these settings gave forces within 0.5% of those at 600 eV with the default cores.", "binding_energy_eV": {"PBEsol": 0.18, "r²SCAN": 0.17, "RPBE": 0.16}, "agreement": "All find attraction. They span 0.02 eV, or 12% of their mean size.", "by_place": {"about": "PBEsol's binding at each unlike place that it relaxed, on the relaxations' mesh, plus the finer meshes' change of the best place's binding. So the other rows can be 0.1 eV off.", "columns": ["x from the core's middle (Å)", "y", "the clean site's volume (% over the crystal's)", "nearest atoms", "binding (eV)"], "rows": [[0.3, 2.3, 5.6, "4 Ta at 1.97–2.00 Å", 0.18], [-3.3, 1.5, 5.0, "4 Ta at 1.93–1.99 Å", 0.1], [-3.2, 2.4, 3.9, "4 Ta at 1.96–1.98 Å", 0.09], [-0.4, 1.3, 4.2, "4 Ta at 1.95–2.10 Å", 0.07]]}, "structures_in_PBEsol": {"about": "Of the main states. Atoms are given in Å from the guest, with z along the line, and at the core y normal to {110}. The crystal's nearest neighbours are 2.84 Å apart. An interstitial's clean site is the six nearest atoms of the clean cell. A Löwdin charge depends on its basis, and suits only a comparison of the two places.", "clean_core": {"atoms_unlike_the_crystal's_by_common_neighbour_analysis_in_2.84_ang_of_line": {"other": 4}}, "at_the_core": {"ang_from_the_core's_middle": 2.3, "side": "away from the extra half-plane (stretched)", "clean_site's_Voronoi_volume_percent_over_the_crystal's": 5.6, "nearest_atoms": "4 Ta at 1.97–2.00 Å", "host_atoms_that_moved_over_0.3_bonds": 0, "Lowdin_charge_e": -0.12, "moment_added_to_the_cell_muB": 0.0, "atoms": ["H 0.00 0.00 0.00", "Ta 1.28 -0.44 -1.43", "Ta -0.32 1.85 -0.61", "Ta 1.28 -0.43 1.47", "Ta -1.94 -0.45 0.20", "Ta -0.31 1.84 2.26", "Ta 0.87 -2.92 -0.07", "Ta 2.55 1.89 0.45", "Ta -1.85 -0.44 -2.65", "Ta -1.50 -2.92 -1.14", "Ta -1.82 -0.43 3.06", "Ta -1.50 -2.90 1.70", "Ta -3.15 1.87 1.19", "Ta -0.32 1.83 -3.44", "Ta 2.53 1.88 -2.40", "Ta -3.15 1.87 -1.66", "Ta 0.87 -2.90 2.77", "Ta 4.16 -0.25 -0.39", "Ta 0.87 -2.91 -2.91"]}, "in_the_perfect_crystal": {"nearest_atoms": "4 Ta at 1.90 Å", "host_atoms_that_moved_over_0.3_bonds": 0, "Lowdin_charge_e": -0.1, "moment_added_to_the_cell_muB": 0.0, "atoms": ["H 0.00 0.00 0.00", "Ta -0.34 -1.81 -0.48", "Ta 1.04 0.61 -1.47", "Ta -1.74 0.61 0.49", "Ta 1.05 0.60 1.47", "Ta -1.68 0.59 -2.38", "Ta -0.34 2.92 -0.48", "Ta -0.33 -1.75 2.39", "Ta 2.36 -1.75 0.48", "Ta -0.34 -1.75 -3.31", "Ta -3.01 -1.74 -1.42", "Ta -3.02 -1.74 1.43", "Ta 2.35 -1.74 -2.37", "Ta -1.68 0.58 3.32", "Ta -0.33 2.91 2.37", "Ta 3.69 0.58 -0.47", "Ta 2.35 2.91 0.48"]}}, "run_times": ["PBEsol relaxation of the host alone in the dipole's cell, with a search for lower electronic states, in our DFT code (414 atoms): 94 s on one H200.", "a search of a defect's sites and shapes, with the learned potential PET-MAD, 2 runs (216 to 414 atoms): 190 to 282 s each on 16 vCPUs (AMD EPYC, Intel Xeon).", "PBEsol relaxation of the defect in the dipole's cell, with a search for lower electronic states, in our DFT code, 4 runs (415 atoms): 86 to 91 s each on one H100.", "PBEsol single point of the host alone in the dipole's cell, on a finer mesh, in our DFT code (414 atoms): 33 s on one H200.", "PBEsol single point of the defect in the dipole's cell, on a finer mesh, in our DFT code, 2 runs (415 atoms): 28 to 30 s each on one H100.", "r²SCAN single point of the defect in the dipole's cell, with a search for lower electronic states, in our DFT code (415 atoms): 128 s on one H100.", "r²SCAN single point of the host alone in the dipole's cell, with a search for lower electronic states, in our DFT code (414 atoms): 128 s on one H100.", "RPBE single point of the defect in the dipole's cell, with a search for lower electronic states, in our DFT code (415 atoms): 70 s on one H100.", "RPBE single point of the host alone in the dipole's cell, with a search for lower electronic states, in our DFT code (414 atoms): 69 s on one H200.", "PBEsol relaxation of the host alone in the perfect supercell, with a search for lower electronic states, in our DFT code (216 atoms): 680 s on 16 vCPUs (AMD EPYC).", "PBEsol relaxation of the defect in the perfect supercell, with a search for lower electronic states, in our DFT code (217 atoms): 1,753 s on 16 vCPUs (Intel Xeon).", "PBEsol single point of the host alone in the perfect supercell, on a finer mesh, in our DFT code (216 atoms): 20 s on one H200.", "PBEsol single point of the defect in the perfect supercell, on a finer mesh, in our DFT code (217 atoms): 20 s on one H100.", "r²SCAN single point of the defect in the perfect supercell, with a search for lower electronic states, in our DFT code (217 atoms): 40 s on one H100.", "r²SCAN single point of the host alone in the perfect supercell, with a search for lower electronic states, in our DFT code (216 atoms): 1,587 s on 16 vCPUs (AMD EPYC).", "RPBE single point of the defect in the perfect supercell, with a search for lower electronic states, in our DFT code (217 atoms): 25 s on one H100.", "RPBE single point of the host alone in the perfect supercell, with a search for lower electronic states, in our DFT code (216 atoms): 688 s on 16 vCPUs (AMD EPYC)."]}